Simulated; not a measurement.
{"reaction": "MoCl4 + GeH4 → MoH(GeH3)Cl4", "what": "Oxidative addition in the gas: the metal inserts into the Ge–H bond of GeH4.", "about": "One reaction of two uncharged molecules in the gas. The first is a precursor for atomic layer or chemical vapour deposition, a fragment of one or the product of its earlier exchanges, and the other a co-reactant, etchant, by-product or radical that it may meet. Such reactions run where doses overlap, and are only analogues of those on a surface. The reaction was listed by rule, so the same pair may react faster in another way, and its molecules may never have been made. Each is taken as a monomer, though some, such as BH3 and many of Al's, dimerise. Formulas show which atoms are joined, and no multiple bonds.", "method": {"program": "PySCF 2.15.1, in Gaussian basis sets with density fitting. Elements beyond Kr have scalar-relativistic core potentials, and lighter ones no relativity.", "search": "The learned potential OrbMol-v2 searched each molecule's shapes, conformers and spins. It sought the path from random guesses with the bonds half made, and by drawing the free molecules together, and followed each saddle down on both sides. Isomers of one complex are taken to interconvert freely.", "structures": "The lowest few forms of each molecule and the lowest path's saddles were relaxed in ωB97X-D3(BJ), in def2-TZVP with def2-SVP on C and H. So were that path's intermediates, and the reactants' complex and the deepest one where the potential binds them by over 34 kJ/mol, in one whole spin. That functional also gave the harmonic vibrations (by finite differences), the dipoles, the Mayer bond orders and the Hirshfeld charges, whose free atoms are spherical, spin-restricted Hartree–Fock ones.", "energies": "Single points on those structures in def2-TZVPD, with no counterpoise correction. ωB97M-V is the main method, and each molecule has the spin that is lowest in it. Open shells are unrestricted, and so is a singlet saddle, pair's complex or molecule with a partly filled d shell, where ωB97X-D3(BJ) finds that lower. Those states were tested for stability only in that functional, from which the others start. The d⁰ molecules of Cr, Ru and Os were tested too, unless a doubt says otherwise, but are taken as open shells only where all four functionals prefer that by 8 kJ/mol or more, since exact exchange favours it. Other singlet molecules are restricted and untested. r²SCAN has no exact exchange, and usually puts barriers too low. Spin–orbit coupling is left out, but for the levels of free O, OH and halogen atoms, which are from separate first-order PBE0 runs in our DFT code.", "CCSD(T)": "On restricted Hartree–Fock orbitals with a frozen core, in def2-TZVPP, plus MP2's change on going to def2-QZVPP. It isn't extrapolated to a complete basis. Transition metals' outer s and p shells, and the d shells of Ga to Br and In to I, are correlated in these valence bases with no counterpoise correction, which overbinds their saddles and complexes (by up to 26 kJ/mol, or 39%, in a few tests in MP2).", "thermal_terms": "Ideal gases at 1 bar, of rigid rotors with unscaled harmonic vibrations, each in one conformer. The entropy of modes under about 100 cm⁻¹ is damped by Grimme's formula. All the methods share these terms.", "rates": "Transition-state theory from the free reactants over each saddle, with Eckart's tunnelling. That is in series with their meeting, as hard spheres 5 Å across, and with the products' parting, by detailed balance with such a meeting (or for a single product, with its falling apart at kT/h). They're forward rates, in the limit of high pressure, with any complex in a steady state. An error of 10 kJ/mol changes one eightfold at 300 °C. The shared entropies' error can be tenfold too, and isn't in the spread."}, "known_errors": ["Against measurements on small molecules, ωB97M-V missed three of our five marks. Its reaction enthalpies are off by 7 kJ/mol on average (8%) in 27 cases with no transition metal, which passed, and by 20 (24%) in 14 with one, which missed. Its 16 rates of abstraction are off threefold on average, which passed. Its 12 other rates are off twentyfold, and their changes between like cases by 106%, which missed. The worst are its only two of transition metals: Ti(NMe2)4 with NH3 is ten million times too slow, for no known reason, and Fe(CO)4 with H2, which changes spin, 20,000 times too fast. Its 20 activation energies are off by 7 kJ/mol (42%), which missed. In that order CCSD(T), which lacks that Ti case, is off by 6%, 16%, elevenfold, eightfold and 21%. Four more cases have no calculated rate. Nearly all the rates are of silanes and germanes, and none is of Mo, W, Ru, Rh or Ir, nor of an exchange between centres, a silylation, an addition to an oxo or a transfer of O.", "In 47 random cases with a rate, most of them small, a separate search from other random starts gave one over ten times higher in 1 (2%), by 300,000 times, and over ten times lower in 2.", "DFT refines only the potential's lowest saddle for a stage, unless that fails. "], "molecules": {"MoCl4": {"spin": "triplet", "other_spins_over_it_kJ_mol": {"singlet, as one determinant that mixes spins (⟨S²⟩ is 1.00 in ωB97M-V), so the pure spin's gap can be twice this": {"ωB97M-V": 33.9, "PW6B95-D3(BJ)": 32.3, "PBE0-D3(BJ)": 35.2, "r²SCAN-D4": 42.2}}, "charges_e": ["Mo +0.61"], "dipole_D": 0.01, "symmetry_number": 12}, "GeH4": {"spin": "singlet", "reacting_bonds": ["Ge–H 1.53 Å, order 0.96"], "charges_e": ["Ge +0.24"], "dipole_D": 0.0, "symmetry_number": 12}, "MoH(GeH3)Cl4": {"spin": "singlet", "reacting_bonds": ["Mo–Ge 2.60 Å, order 0.79", "Mo–H 1.62 Å, order 0.86"], "charges_e": ["Mo +0.57"], "dipole_D": 1.4, "symmetry_number": 1}}, "the_parted_bond_in_the_product": "Ge–H 2.25 Å, order 0.05", "reaction_enthalpy_at_298_K_kJ_mol": {"ωB97M-V": 128.9, "PW6B95-D3(BJ)": 112.4, "PBE0-D3(BJ)": 113.5, "r²SCAN-D4": 105.2, "CCSD(T)": 98.6, "range": "30.3 kJ/mol, 27% of their mean size", "signs": "agree"}, "of_which_zero_point_kJ_mol": 9.0, "reaction_entropy_at_298_K_J_mol_K": -146.1, "ωB97M-V_reaction_free_energy_at_1_bar_kJ_mol": {"100 °C": 183.5, "200 °C": 198.0, "300 °C": 212.3, "400 °C": 226.3}, "paths": [{"whole_spin": "singlet", "tries": 192, "path": "The lowest found. A lower one may exist.", "stages": [{"saddle_between": "an intermediate with both the old and the new bonds and the product, by descents in DFT", "imaginary_mode_cm-1": "73i", "enthalpy_over_the_free_reactants_at_298_K_kJ_mol": {"ωB97M-V": 135.3, "PW6B95-D3(BJ)": 120.1, "PBE0-D3(BJ)": 121.0, "r²SCAN-D4": 113.6, "CCSD(T)": 107.4, "range": "27.9 kJ/mol, 23% of their mean size", "signs": "agree"}, "of_which_zero_point_kJ_mol": 7.6, "entropy_at_298_K_J_mol_K": -152.3, "parting": ["Ge–H 2.03 Å, order 0.13"], "forming": ["Mo–Ge 2.60 Å, order 0.76", "Mo–H 1.65 Å, order 0.78"], "charge_on_the_first_reactants_atoms_e": -0.04, "structure_Å": "Mo 0.00 0.00 0.00; Cl 1.68 0.95 1.21; Cl 0.19 -1.71 1.53; Cl -0.13 -1.29 -1.86; Cl -0.82 1.85 -0.92; Ge -1.95 0.45 1.66; H -1.48 -0.74 0.08; H -3.01 1.30 0.95; H -2.57 -0.82 2.23; H -1.22 1.24 2.75"}]}, {"whole_spin": "triplet", "tries": 240, "path": "None was found, which doesn't show that the reaction is slow."}], "rates": {"whole_spin": "singlet", "caution": "Some of these results are doubtful; see the notes after them.", "°C": [100, 200, 300, 400], "log10_rate_constant_cm3_per_molecule_and_s": {"ωB97M-V": [-33.3, -29.1, -26.3, -24.3], "PW6B95-D3(BJ)": [-31.2, -27.4, -24.9, -23.2], "PBE0-D3(BJ)": [-31.3, -27.5, -25.0, -23.2], "r²SCAN-D4": [-30.3, -26.7, -24.3, -22.6], "CCSD(T)": [-29.4, -26.0, -23.8, -22.2], "range": [3.9, 3.1, 2.5, 2.1]}, "ωB97M-V_log10_chance_per_collision": [-23.8, -19.6, -16.9, -14.9], "ωB97M-V_limited_at_300_°C_by": "a saddle", "ωB97M-V_tunnelling_factor_at_the_highest_saddle": [1.0, 1.0, 1.0, 1.0], "notes_on_the_results": {"caution": ["The triplet path has no rate, and may lie lower, so the real rate may be far higher than the one given."]}}, "doubts": ["A single product has to lose its energy in collisions, so at a reactor's low pressure the rate can be far lower, or the product may fall apart in another way.", "Some of these results are doubtful; see the notes after them."], "notes_on_the_results": {"doubts": ["In DFT the singlet path stops at an intermediate, and the rest of the way wasn't followed, so a higher saddle may have been missed.", "The rate is the singlet path's, which the reactants in their lowest spins can reach only by a change of spin. That crossing wasn't calculated, and can make it far slower.", "The triplet path has no rate, and may lie lower, so the real rate may be far higher than the one given."]}, "run_times": ["search over shapes, conformers and spins, with the learned potential OrbMol-v2, 3 runs (5 to 10 atoms): 10 to 18 s each on 4 vCPUs (AMD EPYC, Intel Xeon).", "ωB97X-D3(BJ) relaxations and vibrations, and single points in four functionals, in PySCF (5 atoms): 1,090 s on 16 vCPUs (AMD EPYC).", "ωB97X-D3(BJ) relaxations and vibrations, and single points in four functionals, in PySCF (5 atoms): 24 s on 4 vCPUs (AMD EPYC).", "ωB97X-D3(BJ) relaxations and vibrations, and single points in four functionals, in PySCF (10 atoms): 2,351 s on 8 vCPUs (AMD EPYC).", "search for a reaction's path, with the learned potential OrbMol-v2, 4 runs (10 atoms): 190 to 317 s each on 16 vCPUs (AMD EPYC, Intel Xeon).", "ωB97X-D3(BJ) saddle search and vibrations, and single points in four functionals, in PySCF (10 atoms): 2,737 s on 8 vCPUs (AMD EPYC).", "CCSD(T) in a triple-zeta basis, and MP2 in that and a quadruple-zeta one, in PySCF, 3 runs (5 to 10 atoms): 1,144 to 3,334 s each on 16 vCPUs (AMD EPYC, Intel Xeon).", "CCSD(T) in a triple-zeta basis, and MP2 in that and a quadruple-zeta one, in PySCF (5 atoms): 44 s on 4 vCPUs (AMD EPYC)."]}